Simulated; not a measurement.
{"material": "Pnma SrZrO₃(010) on Fm-3m PbS(100)", "family": "junctions of semiconductors and insulators", "design": {"substrate": "PbS", "film": "SrZrO3", "fit": 1}, "method": "One abrupt interface between two stoichiometric slabs in vacuum, at 0 K, with the film strained to the substrate. Indices are on the axes of each space group's standard setting. Each crystal was relaxed beforehand in r²SCAN+rVV10 in VASP. The learned potential PET-MAD ranked its faces and endings, and with D3 chose the arrangement, and but for magnetic metals and some other magnets set the film's thinning and inner displacements and each slab's far face, which DFT holds as they are. r²SCAN+rVV10 in our DFT code (PAW, 480 eV, dipole correction) relaxed up to 6 Å on each side of the interface, and the same atoms of each slab alone, for up to three pairs of endings. The values are those of the pair with the highest work of separation less the cost of its two cuts, which is the potential's less what the bare slabs gain in DFT. Band edges are those of the unstrained bulk crystals in HSE06, plus any spin–orbit shift, lined up by the atoms' potentials in each slab's middle, and followed to the interface along any field there. The spin–orbit shifts of PbS are HSE06's own, on that build. They're how far the whole zone's edges move, against the mean potential, when the coupling is turned on. The spin–orbit shifts of SrZrO₃ are from r²SCAN in VASP.", "check_against_measurements": {"summary": "The valence offsets were compared with published measurements on 103 pairs, whatever face was measured, and the conduction offsets on 40, many of them derived from measured gaps. They were 0.91 and 0.93 eV off (root mean square). Half of the valence offsets were within 0.38 eV, but 19 missed by over 1 eV, and the worst by 3.9 eV. Sorted afterwards, those with a face that is said to be made neutral by a partly filled plane, or with a warning of a field, did no better than predicting no change, and those with a gap of over 6 eV were about 1.2 eV off. The work and the dipole are unchecked. About a fifth of the library was added after this comparison: most of its magnets, ordered alloys and semimetals, every crystal of over 24 atoms, and those with Pr, Nd or a noble gas.", "properties": {"valence offset": {"bar": "missed, with a mean error in a change of 0.92 eV, against a bar of 0.35 and 1.76 for predicting no change", "least_change_taken_as_resolved": "0.95 eV"}, "conduction offset": {"bar": "missed, with a mean error in a change of 0.70 eV, against a bar of 0.35 and 1.42 for predicting no change", "least_change_taken_as_resolved": "0.95 eV"}}}, "known_limit": "Our DFT code often warns that a k-mesh, which is shifted off Γ, lacks the crystal's symmetry. For 107 bulk crystals with that warning, the HSE06 gaps were within 0.1 eV of VASP's. Its effect on the slabs is untested.", "warnings": ["Nothing tests how far the two crystals would react in time, or whether this interface could be grown. Other faces, endings or oxygen contents can give very different values."], "caution": "Some of these results are doubtful; see the notes after them.", "substrate": {"formula": "PbS", "space_group": "Fm-3m", "lattice_lengths_A": [5.944, 5.944, 5.944], "face": "(100)", "cells_in_the_ending": 1, "outer_planes_before_relaxing": "PbS, PbS at 3.0 Å", "on_the_relaxed_bare_face": "each element's outermost atom lies at a depth of 0.0 Å for Pb and 0.0 Å for S", "hse06_gap_eV": 0.3, "r2scan_rvv10_gap_without_spin_orbit_coupling_eV": 0.59, "spin_orbit_coupling_included": true, "bare_ionisation_energy_eV": 4.41, "bare_electron_affinity_eV": 4.1}, "film": {"formula": "SrZrO3", "space_group": "Pnma", "lattice_lengths_A": [5.826, 8.203, 5.782], "face": "(010)", "cells_in_the_ending": 1, "outer_planes_before_relaxing": "O₂, Zr₂ at 0.3 Å, O₂ at 0.6 Å, Sr₂O₂ at 2.4 Å", "on_the_relaxed_bare_face": "each element's outermost atom lies at a depth of 0.0 Å for O, 0.2 Å for Zr and 2.0 Å for Sr", "note": "The lattice lengths are the unstrained crystal's, and the bare levels the strained film's.", "hse06_gap_eV": 5.3, "r2scan_rvv10_gap_without_spin_orbit_coupling_eV": 4.28, "spin_orbit_coupling_included": true, "bare_ionisation_energy_eV": 6.73, "bare_electron_affinity_eV": 1.43}, "fit": "1 cell of SrZrO₃(010) on 2 of PbS(100), with [100] along [001], in 35.3 Å² and 82 atoms; the film is strained by +2.8% and +2.0% in the plane and −1.2% along its normal", "values": {"valence_offset_eV": -2.98, "conduction_offset_eV": 2.02, "work_of_separation_J_per_m2": 1.3, "shortest_distance_across_A": 2.68, "interface_dipole_eV": -0.65, "alignment": "straddling (type I), with the lower conduction edge in PbS and the higher valence edge in PbS"}, "standard_errors": {}, "definitions": {"valence_offset_eV": "The film's valence edge less the substrate's.", "conduction_offset_eV": "The film's conduction edge less the substrate's.", "work_of_separation_J_per_m2": "The energy to part the interface into two relaxed slabs, with the film still strained.", "shortest_distance_across_A": "The shortest distance between an atom of the substrate and one of the film.", "interface_dipole_eV": "How far joining raises the film's levels against the substrate's, from where a common vacuum level puts them."}, "search": ["the learned potential PET-MAD, with D3's dispersion, relaxed 32 placings of 2 pairs of endings, and has a work of separation of 1.31 J/m² for this one", "PbS ends, before relaxing and in one cell of its face, in PbS, PbS at 3.0 Å", "SrZrO₃ ends, before relaxing and in one cell of its face, in O₂, Zr₂ at 0.3 Å, O₂ at 0.6 Å, Sr₂O₂ at 2.4 Å"], "other_endings": ["in the same DFT with SrZrO₃ ending in Sr₂O₂, O₂ at 1.7 Å, Zr₂ at 2.1 Å, O₂ at 2.4 Å, which ranks 0.21 J/m² behind: valence offset −3.35 eV, conduction offset +1.65 eV, dipole −2.22 eV and work of separation 1.09 J/m², with a bare ionisation energy of 5.53 eV for SrZrO₃ and O–Pb nearest across (its joined cell's furthest atom, of Sr, moved 0.28 Å)"], "bonding": "shortest distance across 2.68 Å (O–Pb, the film's atom first); contacts within 1.17 times their covalent radii and 0.7 Å of both atoms' shortest: Zr–S 5.7 per nm² at 2.68 Å", "structure": {"cell_A": [[4.203, 4.203, 0.0], [-4.203, 4.203, 0.0], [0.0, 0.0, 56.0]], "symbols": "Pb S Pb S Pb S Pb S Pb S Pb S Pb S Pb S Pb S Pb S Pb S Pb S Pb S Pb S Pb S Pb S Sr Sr O O O O Zr Zr O O Sr Sr O O O O Zr Zr O O Sr Sr O O O O Zr Zr O O Sr Sr O O O O Zr Zr O O Sr Sr O O O O Zr Zr O O", "substrate_atoms": 32, "positions_from_the_learned_potential_A": [[-2.1, 6.31, 7.28], [0.01, 0.01, 7.32], [-4.2, 4.2, 10.1], [-2.1, 6.3, 10.05], [2.1, 2.1, 13.21], [0.0, 0.0, 13.21], [0.0, 0.0, 16.18], [2.1, 2.1, 16.18], [2.1, 2.1, 19.15], [0.0, 0.0, 19.15], [0.0, 0.0, 22.12], [-2.1, 6.3, 22.12], [-2.1, 6.29, 25.07], [4.17, 4.23, 25.19], [-0.05, 0.14, 28.23], [-2.09, 6.17, 27.93], [-2.1, 2.1, 7.28], [0.01, 4.21, 7.32], [0.0, 4.2, 10.1], [-2.1, 2.1, 10.05], [-2.1, 2.1, 13.21], [0.0, 4.2, 13.21], [-0.0, 4.2, 16.18], [-2.1, 2.1, 16.18], [2.1, 6.3, 19.15], [-0.0, 4.2, 19.15], [-0.0, 4.2, 22.12], [-2.1, 2.1, 22.12], [2.09, 6.31, 25.07], [0.03, 4.16, 25.19], [0.14, 4.15, 28.23], [1.97, 6.32, 27.93], [0.25, 4.24, 48.54], [0.04, 0.25, 48.54], [2.22, 5.79, 48.72], [1.59, 2.22, 48.72], [-0.04, 6.59, 47.04], [-1.81, 4.15, 47.05], [-2.1, 6.27, 46.77], [2.07, 6.3, 46.77], [-0.06, 1.72, 46.44], [1.72, 4.14, 46.44], [-0.16, 4.01, 44.67], [4.02, 4.04, 44.67], [-2.38, 2.47, 44.7], [-1.74, 6.01, 44.7], [1.79, 4.15, 43.0], [-0.05, 1.78, 42.99], [2.06, 6.26, 42.69], [-2.15, 6.26, 42.69], [-1.88, 4.15, 42.37], [-0.04, 6.52, 42.38], [0.06, 4.29, 40.66], [-4.11, 4.26, 40.66], [2.28, 5.85, 40.66], [1.66, 2.3, 40.66], [-0.04, 6.52, 38.94], [-1.88, 4.16, 38.95], [-2.15, 6.26, 38.64], [2.06, 6.26, 38.64], [-0.05, 1.78, 38.33], [1.79, 4.15, 38.32], [-0.15, 4.01, 36.61], [4.01, 4.05, 36.61], [-2.38, 2.46, 36.61], [-1.75, 6.01, 36.61], [1.83, 4.15, 34.92], [-0.05, 1.82, 34.91], [2.05, 6.25, 34.6], [-2.15, 6.25, 34.6], [-1.92, 4.15, 34.27], [-0.05, 6.48, 34.27], [0.05, 4.3, 32.52], [-4.11, 4.25, 32.52], [2.28, 5.85, 32.57], [1.66, 2.27, 32.57], [-0.08, 6.41, 30.87], [-1.98, 4.12, 30.87], [2.07, 2.1, 30.6], [2.11, 6.27, 30.6], [-0.07, 1.72, 30.39], [1.73, 4.13, 30.39]], "relaxed_positions_A": [[-2.1, 6.31, 7.28], [0.01, 0.01, 7.32], [-4.2, 4.2, 10.1], [-2.1, 6.3, 10.05], [2.1, 2.1, 13.21], [0.0, 0.0, 13.21], [0.0, 0.0, 16.18], [2.1, 2.1, 16.18], [2.1, 2.1, 19.15], [0.0, 0.0, 19.15], [0.0, 0.0, 22.12], [-2.1, 6.3, 22.12], [-2.08, 6.3, 25.07], [4.17, 4.23, 25.18], [-0.05, 0.15, 28.23], [-2.11, 6.19, 27.93], [-2.1, 2.1, 7.28], [0.01, 4.21, 7.32], [0.0, 4.2, 10.1], [-2.1, 2.1, 10.05], [-2.1, 2.1, 13.21], [0.0, 4.2, 13.21], [0.0, 4.2, 16.18], [-2.1, 2.1, 16.18], [2.1, 6.3, 19.15], [0.0, 4.2, 19.15], [0.0, 4.2, 22.12], [-2.1, 2.1, 22.12], [2.1, 6.32, 25.07], [0.03, 4.17, 25.18], [0.16, 4.15, 28.23], [1.99, 6.29, 27.93], [0.25, 4.24, 48.55], [0.04, 0.25, 48.54], [2.22, 5.79, 48.73], [1.59, 2.22, 48.73], [-0.05, 6.59, 47.05], [-1.81, 4.15, 47.05], [-2.11, 6.27, 46.78], [2.07, 6.3, 46.78], [-0.06, 1.72, 46.45], [1.72, 4.14, 46.45], [-0.16, 4.01, 44.68], [4.02, 4.04, 44.68], [-2.38, 2.46, 44.7], [-1.74, 6.01, 44.7], [1.79, 4.15, 43.01], [-0.05, 1.78, 43.0], [2.05, 6.26, 42.69], [-2.15, 6.26, 42.7], [-1.88, 4.15, 42.38], [-0.04, 6.52, 42.39], [0.06, 4.29, 40.67], [-4.11, 4.26, 40.67], [2.28, 5.85, 40.67], [1.66, 2.3, 40.67], [-0.05, 6.52, 38.95], [-1.89, 4.16, 38.96], [-2.15, 6.26, 38.64], [2.05, 6.26, 38.64], [-0.05, 1.78, 38.34], [1.79, 4.15, 38.33], [-0.15, 4.01, 36.62], [4.01, 4.05, 36.62], [-2.38, 2.46, 36.62], [-1.75, 6.01, 36.62], [1.83, 4.15, 34.92], [-0.05, 1.82, 34.92], [2.04, 6.25, 34.61], [-2.15, 6.24, 34.61], [-1.92, 4.15, 34.28], [-0.05, 6.48, 34.29], [0.04, 4.29, 32.53], [-4.11, 4.24, 32.53], [2.28, 5.86, 32.58], [1.66, 2.28, 32.58], [-0.08, 6.42, 30.87], [-1.99, 4.12, 30.87], [2.06, 2.1, 30.61], [2.1, 6.26, 30.61], [-0.07, 1.71, 30.4], [1.72, 4.13, 30.4]], "largest_force_eV_per_A": 0.025}, "notes_on_the_results": {"warnings": ["Spin–orbit coupling may close or invert PbS's gap, so its edges may be out by a few tenths of an eV.", "The comparison with measurements had no search of the whole zone, and took every spin–orbit shift from r²SCAN, so it doesn't test how the edges of PbS are found here."]}, "run_times": ["structure search with the learned potential PET-MAD and D3 (82 atoms): 184 s on 16 vCPUs (AMD EPYC).", "r²SCAN+rVV10 potentials and edges of a bulk crystal in our DFT code, 2 runs (2 to 20 atoms): 5 to 7 s each on 16 vCPUs (AMD EPYC).", "HSE06 band edges of a bulk crystal in our DFT code (2 atoms): 8 s on 16 vCPUs (AMD EPYC).", "HSE06 band edges of a bulk crystal in our DFT code (20 atoms): 8 s on 60 vCPUs (AMD EPYC).", "r²SCAN+rVV10 relaxation of a slab in our DFT code, 5 runs (32 to 82 atoms): 35 to 251 s each on 16 vCPUs (AMD EPYC, Intel Xeon).", "r²SCAN+rVV10 single point of a slab in our DFT code, 5 runs (32 to 82 atoms): 20 to 83 s each on 16 vCPUs (AMD EPYC).", "HSE06 band edges of PbS, at listed points and over the zone, in our DFT code (2 atoms): 9 s on 16 vCPUs (AMD EPYC).", "HSE06 band edges of PbS over the zone, without and with spin–orbit coupling, each started from r²SCAN, in our DFT code (2 atoms): 54 s on 16 vCPUs (Intel Xeon).", "HSE06 band edges of SrZrO₃, at listed points and over the zone, in our DFT code (20 atoms): 13 s on 16 vCPUs (Intel Xeon)."]}